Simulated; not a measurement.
{"material": "R3m GeTe(11-20) on I-42d AgInSe₂(110)", "family": "junctions of semiconductors and insulators", "design": {"substrate": "AgInSe2", "film": "GeTe", "fit": 1}, "method": "One abrupt interface between two stoichiometric slabs in vacuum, at 0 K, with the film strained to the substrate. Indices are on the axes of each space group's standard setting. Each crystal was relaxed beforehand in r²SCAN+rVV10 in VASP. The learned potential PET-MAD ranked its faces and endings, and with D3 chose the arrangement, and but for magnetic metals and some other magnets set the film's thinning and inner displacements and each slab's far face, which DFT holds as they are. r²SCAN+rVV10 in our DFT code (PAW, 480 eV, dipole correction) relaxed up to 6 Å on each side of the interface, and the same atoms of each slab alone, for up to three pairs of endings. The values are those of the pair with the highest work of separation less the cost of its two cuts, which is the potential's less what the bare slabs gain in DFT. Band edges are those of the unstrained bulk crystals in HSE06, plus any spin–orbit shift, lined up by the atoms' potentials in each slab's middle, and followed to the interface along any field there. The spin–orbit shifts of GeTe are HSE06's own, on that build. They're how far the whole zone's edges move, against the mean potential, when the coupling is turned on. The spin–orbit shifts of AgInSe₂ are from r²SCAN in VASP.", "check_against_measurements": {"summary": "The valence offsets were compared with published measurements on 103 pairs, whatever face was measured, and the conduction offsets on 40, many of them derived from measured gaps. They were 0.91 and 0.93 eV off (root mean square). Half of the valence offsets were within 0.38 eV, but 19 missed by over 1 eV, and the worst by 3.9 eV. Sorted afterwards, those with a face that is said to be made neutral by a partly filled plane, or with a warning of a field, did no better than predicting no change, and those with a gap of over 6 eV were about 1.2 eV off. The work and the dipole are unchecked. About a fifth of the library was added after this comparison: most of its magnets, ordered alloys and semimetals, every crystal of over 24 atoms, and those with Pr, Nd or a noble gas.", "properties": {"valence offset": {"bar": "missed, with a mean error in a change of 0.92 eV, against a bar of 0.35 and 1.76 for predicting no change", "least_change_taken_as_resolved": "0.95 eV"}, "conduction offset": {"bar": "missed, with a mean error in a change of 0.70 eV, against a bar of 0.35 and 1.42 for predicting no change", "least_change_taken_as_resolved": "0.95 eV"}}}, "known_limit": "Our DFT code often warns that a k-mesh, which is shifted off Γ, lacks the crystal's symmetry. For 107 bulk crystals with that warning, the HSE06 gaps were within 0.1 eV of VASP's. Its effect on the slabs is untested.", "warnings": ["Nothing tests how far the two crystals would react in time, or whether this interface could be grown. Other faces, endings or oxygen contents can give very different values."], "caution": "Some of these results are doubtful; see the notes after them.", "substrate": {"formula": "AgInSe2", "space_group": "I-42d", "lattice_lengths_A": [6.128, 6.128, 11.779], "face": "(110)", "cells_in_the_ending": 1, "outer_planes_before_relaxing": "AgInSe₂, AgInSe₂ at 2.2 Å", "on_the_relaxed_bare_face": "each element's outermost atom lies at a depth of 0.0 Å for Se, 1.1 Å for In and 1.2 Å for Ag", "hse06_gap_eV": 0.88, "r2scan_rvv10_gap_without_spin_orbit_coupling_eV": 0.36, "spin_orbit_coupling_included": true, "bare_ionisation_energy_eV": 5.92, "bare_electron_affinity_eV": 5.03}, "film": {"formula": "GeTe", "space_group": "R3m", "lattice_lengths_A": [4.177, 4.177, 10.751], "face": "(11-20)", "cells_in_the_ending": 1, "outer_planes_before_relaxing": "GeTe, GeTe at 2.1 Å", "on_the_relaxed_bare_face": "each element's outermost atom lies at a depth of 0.0 Å for Te and 0.3 Å for Ge", "note": "The lattice lengths are the unstrained crystal's, and the bare levels the strained film's.", "hse06_gap_eV": 0.6, "r2scan_rvv10_gap_without_spin_orbit_coupling_eV": 0.55, "spin_orbit_coupling_included": true, "bare_ionisation_energy_eV": 4.59, "bare_electron_affinity_eV": 3.99}, "fit": "2 cells of GeTe(11-20) on 1 of AgInSe₂(110), with [1-102] along [1-11], in 51.0 Å² and 88 atoms; the film is strained by +1.8% and −3.3% in the plane and −0.7% along its normal", "values": {"valence_offset_eV": 1.22, "conduction_offset_eV": 0.93, "work_of_separation_J_per_m2": 0.69, "shortest_distance_across_A": 2.63, "interface_dipole_eV": -0.11, "alignment": "a broken gap (type III), with the lower conduction edge in AgInSe₂ and the higher valence edge in GeTe"}, "standard_errors": {"valence_offset_eV": 0.2, "conduction_offset_eV": 0.2, "interface_dipole_eV": 0.2}, "definitions": {"valence_offset_eV": "The film's valence edge less the substrate's.", "conduction_offset_eV": "The film's conduction edge less the substrate's.", "work_of_separation_J_per_m2": "The energy to part the interface into two relaxed slabs, with the film still strained.", "shortest_distance_across_A": "The shortest distance between an atom of the substrate and one of the film.", "interface_dipole_eV": "How far joining raises the film's levels against the substrate's, from where a common vacuum level puts them.", "standard_errors": "Rough allowances for tied endings, a field in a slab, charge in r²SCAN's bands or a semimetal's gap on the k-mesh. They aren't statistical, and leave out the method's own error."}, "search": ["the learned potential PET-MAD, with D3's dispersion, relaxed 32 placings, and has a work of separation of 0.70 J/m² for this one", "AgInSe₂ ends, before relaxing and in one cell of its face, in AgInSe₂, AgInSe₂ at 2.2 Å", "GeTe ends, before relaxing and in one cell of its face, in GeTe, GeTe at 2.1 Å"], "other_endings": [], "bonding": "shortest distance across 2.63 Å (Ge–Se, the film's atom first); contacts within 1.17 times their covalent radii and 0.7 Å of both atoms' shortest: Ge–Se 2.0 per nm² at 2.63 Å, Te–In 2.0 per nm² at 2.80 Å, Te–Ag 2.0 per nm² at 3.14 Å", "structure": {"cell_A": [[7.312, 0.0, 0.0], [-2.176, 6.981, 0.0], [0.0, 0.0, 60.48]], "symbols": "Se Ag In Se Se Ag In Se Se Ag In Se Se Ag In Se Se Ag In Se Se Ag In Se Se Ag In Se Se Ag In Se Se Ag In Se Se Ag In Se Se Ag In Se Ge Te Ge Te Ge Te Ge Te Ge Te Ge Te Ge Te Ge Te Ge Te Ge Te Ge Te Ge Te Ge Te Ge Te Ge Te Ge Te Ge Te Ge Te Ge Te Ge Te Ge Te Ge Te", "substrate_atoms": 44, "positions_from_the_learned_potential_A": [[2.7, 6.18, 7.65], [2.33, 3.94, 8.82], [6.84, 0.23, 8.78], [0.02, 2.69, 8.2], [-0.86, 6.19, 10.32], [1.83, 6.79, 10.03], [-1.11, 3.61, 10.33], [3.83, 2.53, 10.4], [0.09, 2.65, 12.45], [7.29, 0.0, 12.48], [2.56, 3.46, 12.47], [2.64, 6.07, 12.47], [3.74, 2.6, 14.61], [6.22, 3.49, 14.64], [3.66, 0.0, 14.64], [-0.98, 6.13, 14.66], [2.68, 6.13, 16.78], [2.57, 3.49, 16.8], [7.31, 0.0, 16.8], [0.08, 2.6, 16.83], [-1.0, 6.09, 18.95], [3.66, 0.0, 18.97], [6.22, 3.49, 18.97], [3.77, 2.64, 18.99], [0.11, 2.64, 21.11], [7.31, 0.0, 21.14], [2.57, 3.49, 21.14], [2.65, 6.09, 21.16], [3.74, 2.6, 23.28], [6.22, 3.49, 23.3], [3.66, 0.0, 23.3], [-0.98, 6.13, 23.33], [2.67, 6.11, 25.46], [2.41, 3.5, 25.32], [5.14, 6.95, 25.46], [-0.01, 2.58, 25.54], [-0.98, 6.11, 27.63], [3.84, 0.05, 27.7], [6.14, 3.52, 27.67], [3.69, 2.66, 27.52], [-0.06, 2.48, 29.79], [4.5, 6.8, 29.37], [2.48, 3.36, 29.66], [2.08, 5.93, 30.02], [5.31, 0.58, 52.52], [-1.58, 5.68, 52.83], [1.71, 0.45, 50.96], [-0.5, 2.23, 50.72], [5.2, 0.43, 48.5], [-1.62, 5.69, 48.61], [1.59, 0.31, 46.56], [-0.56, 2.2, 46.55], [5.24, 0.31, 44.48], [-1.65, 5.69, 44.48], [1.59, 0.31, 42.41], [-0.56, 2.2, 42.41], [5.24, 0.31, 40.33], [-1.65, 5.69, 40.33], [1.59, 0.31, 38.26], [-0.56, 2.2, 38.26], [5.21, 0.35, 36.22], [-1.63, 5.69, 36.19], [1.58, 0.31, 34.02], [-0.55, 2.21, 34.1], [5.26, 0.27, 32.03], [-1.62, 5.67, 32.01], [0.57, 4.08, 52.52], [3.16, 2.19, 52.83], [4.28, 3.94, 50.96], [2.07, 5.72, 50.72], [0.46, 3.92, 48.5], [3.12, 2.2, 48.61], [4.16, 3.8, 46.56], [2.01, 5.69, 46.55], [0.5, 3.8, 44.48], [3.1, 2.2, 44.48], [4.16, 3.8, 42.41], [2.01, 5.69, 42.41], [0.5, 3.8, 40.33], [3.1, 2.2, 40.33], [4.16, 3.8, 38.26], [2.01, 5.69, 38.26], [0.49, 3.79, 36.2], [3.11, 2.23, 36.19], [4.27, 3.94, 33.97], [2.03, 5.7, 34.1], [0.45, 3.93, 32.19], [3.17, 2.14, 32.1]], "relaxed_positions_A": [[2.7, 6.18, 7.65], [2.33, 3.94, 8.82], [6.84, 0.23, 8.78], [0.02, 2.69, 8.2], [-0.86, 6.19, 10.32], [1.83, 6.79, 10.03], [-1.11, 3.61, 10.33], [3.83, 2.53, 10.4], [0.09, 2.65, 12.45], [7.29, 0.0, 12.48], [2.56, 3.46, 12.47], [2.64, 6.07, 12.47], [3.74, 2.6, 14.61], [6.22, 3.49, 14.64], [3.66, 0.0, 14.64], [-0.98, 6.13, 14.66], [2.68, 6.13, 16.78], [2.57, 3.49, 16.8], [7.31, 0.0, 16.8], [0.08, 2.6, 16.83], [-1.0, 6.09, 18.95], [3.66, 0.0, 18.97], [6.22, 3.49, 18.97], [3.77, 2.64, 18.99], [0.11, 2.64, 21.11], [7.31, 0.0, 21.14], [2.57, 3.49, 21.14], [2.65, 6.09, 21.16], [3.74, 2.6, 23.28], [6.22, 3.49, 23.3], [3.66, 0.0, 23.3], [-0.98, 6.13, 23.33], [2.68, 6.11, 25.44], [2.41, 3.49, 25.35], [5.14, 6.95, 25.48], [-0.02, 2.57, 25.53], [-0.93, 6.1, 27.6], [3.89, 0.06, 27.71], [6.17, 3.5, 27.69], [3.7, 2.67, 27.53], [-0.04, 2.45, 29.78], [4.53, 6.79, 29.31], [2.48, 3.36, 29.69], [2.14, 5.93, 30.02], [5.3, 0.58, 52.52], [-1.59, 5.68, 52.83], [1.7, 0.45, 50.96], [-0.51, 2.23, 50.72], [5.19, 0.43, 48.51], [-1.64, 5.69, 48.61], [1.57, 0.31, 46.56], [-0.57, 2.2, 46.56], [5.23, 0.31, 44.48], [-1.66, 5.69, 44.48], [1.57, 0.31, 42.41], [-0.57, 2.2, 42.41], [5.23, 0.31, 40.33], [-1.66, 5.69, 40.33], [1.57, 0.31, 38.26], [-0.57, 2.2, 38.26], [5.18, 0.35, 36.26], [-1.66, 5.69, 36.21], [1.56, 0.26, 34.05], [-0.56, 2.22, 34.12], [5.28, 0.26, 32.08], [-1.65, 5.69, 32.03], [0.56, 4.07, 52.52], [3.15, 2.19, 52.83], [4.26, 3.94, 50.96], [2.05, 5.72, 50.72], [0.45, 3.92, 48.51], [3.11, 2.2, 48.61], [4.14, 3.8, 46.56], [2.0, 5.69, 46.56], [0.49, 3.8, 44.48], [3.09, 2.2, 44.48], [4.14, 3.8, 42.41], [2.0, 5.69, 42.41], [0.49, 3.8, 40.33], [3.09, 2.2, 40.33], [4.14, 3.8, 38.26], [2.0, 5.69, 38.26], [0.47, 3.79, 36.23], [3.11, 2.23, 36.2], [4.26, 3.91, 33.98], [1.99, 5.71, 34.1], [0.47, 3.95, 32.27], [3.13, 2.15, 32.13]], "largest_force_eV_per_A": 0.017}, "notes_on_the_results": {"warnings": ["In r²SCAN's narrower gaps the two crystals' bands overlap, so charge that passes between them may make the offsets too small.", "The comparison with measurements had no search of the whole zone, and took every spin–orbit shift from r²SCAN, so it doesn't test how the edges of GeTe are found here."]}, "run_times": ["structure search with the learned potential PET-MAD and D3 (88 atoms): 166 s on 16 vCPUs (AMD EPYC).", "r²SCAN+rVV10 potentials and edges of a bulk crystal in our DFT code, 2 runs (2 to 8 atoms): 7 to 11 s each on 16 vCPUs (AMD EPYC).", "HSE06 band edges of a bulk crystal in our DFT code, 2 runs (2 to 8 atoms): 11 to 14 s each on 16 vCPUs (AMD EPYC).", "r²SCAN+rVV10 relaxation of a slab in our DFT code, 3 runs (44 to 88 atoms): 36 to 174 s each on 16 vCPUs (AMD EPYC).", "r²SCAN+rVV10 single point of a slab in our DFT code, 3 runs (44 to 88 atoms): 57 to 275 s each on 16 vCPUs (AMD EPYC).", "HSE06 band edges of AgInSe₂, at listed points and over the zone, in our DFT code (8 atoms): 24 s on 16 vCPUs (AMD EPYC).", "HSE06 band edges of GeTe, at listed points and over the zone, in our DFT code (2 atoms): 11 s on 16 vCPUs (AMD EPYC).", "HSE06 band edges of GeTe over the zone, without and with spin–orbit coupling, each started from r²SCAN, in our DFT code (2 atoms): 110 s on 16 vCPUs (Intel Xeon)."]}